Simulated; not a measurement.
{"reaction": "RhCl(PF3) + HCl → RhHCl2(PF3)", "what": "Oxidative addition in the gas: the metal inserts into the Cl–H bond of HCl.", "about": "One reaction of two uncharged molecules in the gas. The first is a precursor for atomic layer or chemical vapour deposition, a fragment of one or the product of its earlier exchanges, and the other a co-reactant, etchant, by-product or radical that it may meet. Such reactions run where doses overlap, and are only analogues of those on a surface. The reaction was listed by rule, so the same pair may react faster in another way, and its molecules may never have been made. Each is taken as a monomer, though some, such as BH3 and many of Al's, dimerise. Formulas show which atoms are joined, and no multiple bonds.", "method": {"program": "PySCF 2.15.1, in Gaussian basis sets with density fitting. Elements beyond Kr have scalar-relativistic core potentials, and lighter ones no relativity.", "search": "The learned potential OrbMol-v2 searched each molecule's shapes, conformers and spins. It sought the path from random guesses with the bonds half made, and by drawing the free molecules together, and followed each saddle down on both sides. Isomers of one complex are taken to interconvert freely.", "structures": "The lowest few forms of each molecule and the lowest path's saddles were relaxed in ωB97X-D3(BJ), in def2-TZVP with def2-SVP on C and H. So were that path's intermediates, and the reactants' complex and the deepest one where the potential binds them by over 34 kJ/mol, in one whole spin. That functional also gave the harmonic vibrations (by finite differences), the dipoles, the Mayer bond orders and the Hirshfeld charges, whose free atoms are spherical, spin-restricted Hartree–Fock ones.", "energies": "Single points on those structures in def2-TZVPD, with no counterpoise correction. ωB97M-V is the main method, and each molecule has the spin that is lowest in it. Open shells are unrestricted, and so is a singlet saddle, pair's complex or molecule with a partly filled d shell, where ωB97X-D3(BJ) finds that lower. Those states were tested for stability only in that functional, from which the others start. The d⁰ molecules of Cr, Ru and Os were tested too, unless a doubt says otherwise, but are taken as open shells only where all four functionals prefer that by 8 kJ/mol or more, since exact exchange favours it. Other singlet molecules are restricted and untested. r²SCAN has no exact exchange, and usually puts barriers too low. Spin–orbit coupling is left out, but for the levels of free O, OH and halogen atoms, which are from separate first-order PBE0 runs in our DFT code.", "CCSD(T)": "On restricted Hartree–Fock orbitals with a frozen core, in def2-TZVPP, plus MP2's change on going to def2-QZVPP. It isn't extrapolated to a complete basis. Transition metals' outer s and p shells, and the d shells of Ga to Br and In to I, are correlated in these valence bases with no counterpoise correction, which overbinds their saddles and complexes (by up to 26 kJ/mol, or 39%, in a few tests in MP2).", "thermal_terms": "Ideal gases at 1 bar, of rigid rotors with unscaled harmonic vibrations, each in one conformer. The entropy of modes under about 100 cm⁻¹ is damped by Grimme's formula. All the methods share these terms.", "rates": "Transition-state theory from the free reactants over each saddle, with Eckart's tunnelling. That is in series with their meeting, as hard spheres 5 Å across, and with the products' parting, by detailed balance with such a meeting (or for a single product, with its falling apart at kT/h). They're forward rates, in the limit of high pressure, with any complex in a steady state. An error of 10 kJ/mol changes one eightfold at 300 °C. The shared entropies' error can be tenfold too, and isn't in the spread."}, "known_errors": ["Against measurements on small molecules, ωB97M-V missed three of our five marks. Its reaction enthalpies are off by 7 kJ/mol on average (8%) in 27 cases with no transition metal, which passed, and by 20 (24%) in 14 with one, which missed. Its 16 rates of abstraction are off threefold on average, which passed. Its 12 other rates are off twentyfold, and their changes between like cases by 106%, which missed. The worst are its only two of transition metals: Ti(NMe2)4 with NH3 is ten million times too slow, for no known reason, and Fe(CO)4 with H2, which changes spin, 20,000 times too fast. Its 20 activation energies are off by 7 kJ/mol (42%), which missed. In that order CCSD(T), which lacks that Ti case, is off by 6%, 16%, elevenfold, eightfold and 21%. Four more cases have no calculated rate. Nearly all the rates are of silanes and germanes, and none is of Mo, W, Ru, Rh or Ir, nor of an exchange between centres, a silylation, an addition to an oxo or a transfer of O.", "In 47 random cases with a rate, most of them small, a separate search from other random starts gave one over ten times higher in 1 (2%), by 300,000 times, and over ten times lower in 2.", "DFT refines only the potential's lowest saddle for a stage, unless that fails. "], "molecules": {"RhCl(PF3)": {"spin": "triplet", "other_spins_over_it_kJ_mol": {"singlet, as one determinant that mixes spins (⟨S²⟩ is 0.83 in ωB97M-V), so the pure spin's gap can be twice this": {"ωB97M-V": 23.7, "PW6B95-D3(BJ)": 21.1, "PBE0-D3(BJ)": 24.2, "r²SCAN-D4": 28.0}}, "charges_e": ["Rh +0.35"], "dipole_D": 4.16, "symmetry_number": 3}, "HCl": {"spin": "singlet", "reacting_bonds": ["Cl–H 1.28 Å, order 0.99"], "charges_e": ["Cl -0.13"], "dipole_D": 1.26, "symmetry_number": 1}, "RhHCl2(PF3)": {"spin": "singlet", "reacting_bonds": ["Rh–Cl 2.27 Å, order 0.90", "Rh–H 1.50 Å, order 0.91"], "charges_e": ["Rh +0.35"], "dipole_D": 1.84, "symmetry_number": 1}}, "the_parted_bond_in_the_product": "Cl–H 2.83 Å, order 0.00", "reaction_enthalpy_at_298_K_kJ_mol": {"ωB97M-V": -106.1, "PW6B95-D3(BJ)": -111.9, "PBE0-D3(BJ)": -117.1, "r²SCAN-D4": -156.0, "CCSD(T)": -133.1, "range": "49.9 kJ/mol, 40% of their mean size", "signs": "agree"}, "of_which_zero_point_kJ_mol": 9.4, "reaction_entropy_at_298_K_J_mol_K": -150.4, "ωB97M-V_reaction_free_energy_at_1_bar_kJ_mol": {"100 °C": -49.8, "200 °C": -34.5, "300 °C": -19.3, "400 °C": -4.2}, "paths": [{"whole_spin": "singlet", "tries": 88, "path": "The lowest found. A lower one may exist.", "stages": [{"no_barrier": "On the potential the free reactants can fall together into the product with no barrier. ωB97X-D3(BJ) single points at 22 places on that approach, from +22 to -123 kJ/mol over those molecules in their lowest spins, show none over 4 kJ/mol, though one between two of them wouldn't show, and that functional and basis tend to bind more than ωB97M-V does."}]}, {"whole_spin": "triplet", "tries": 192, "path": "The lowest found. A lower one may exist.", "stages": [{"saddle_between": "the reactants' complex and the product, by descents in DFT", "imaginary_mode_cm-1": "696i", "enthalpy_over_the_free_reactants_at_298_K_kJ_mol": {"ωB97M-V": 37.6, "PW6B95-D3(BJ)": 25.8, "PBE0-D3(BJ)": 17.8, "r²SCAN-D4": -15.6, "CCSD(T)": 22.1, "range": "53.2 kJ/mol, 224% of their mean size", "signs": "differ"}, "of_which_zero_point_kJ_mol": -1.4, "entropy_at_298_K_J_mol_K": -116.9, "parting": ["Cl–H 1.75 Å, order 0.30"], "forming": ["Rh–Cl 2.33 Å, order 0.76", "Rh–H 1.56 Å, order 0.65"], "charge_on_the_first_reactants_atoms_e": 0.13, "spin_on_them": 1.86, "structure_Å": "Rh 0.00 0.00 0.00; Cl 0.66 -2.10 -0.55; F -1.45 2.16 -2.06; P -0.84 0.73 -1.95; F 0.20 0.81 -3.09; F -1.96 -0.07 -2.67; Cl 1.16 1.62 1.21; H 1.25 0.85 -0.37"}], "lowest_complexes_found": [{"what": "the reactants' complex", "enthalpy_over_the_free_reactants_at_298_K_kJ_mol": {"ωB97M-V": -44.6, "PW6B95-D3(BJ)": -43.1, "PBE0-D3(BJ)": -44.6, "r²SCAN-D4": -49.5, "range": "6.4 kJ/mol, 14% of their mean size", "signs": "agree"}, "entropy_at_298_K_J_mol_K": -116.2, "parting": ["Cl–H 1.31 Å, order 0.88"], "forming": ["Rh–Cl 2.86 Å, order 0.26", "Rh–H 2.69 Å, order 0.00"], "charge_on_the_first_reactants_atoms_e": -0.04, "spin_on_them": 1.94}]}], "rates": {"whole_spin": "singlet", "no_saddle": "The methods enter only by the reaction's free energy, so their agreement says nothing of the rate's error.", "°C": [100, 200, 300, 400], "log10_rate_constant_cm3_per_molecule_and_s": {"hard spheres": [-9.4, -9.4, -9.3, -9.3]}, "ωB97M-V_log10_chance_per_collision": [0.0, 0.0, 0.0, 0.0], "ωB97M-V_limited_at_300_°C_by": "the reactants' meeting, so this is only a ceiling, and the need to line up can make the real rate far lower"}, "doubts": ["A single product has to lose its energy in collisions, so at a reactor's low pressure the rate can be far lower, or the product may fall apart in another way.", "Some of these results are doubtful; see the notes after them."], "notes_on_the_results": {"doubts": ["The rate is the singlet path's, which the reactants in their lowest spins can reach only by a change of spin. That crossing wasn't calculated, and can make it far slower.", "The triplet path, which the reactants enter with no crossing, gives a log10 rate constant of -15.8 at 300 °C in ωB97M-V, which is what would remain if they never crossed on the way in."]}, "run_times": ["search over shapes, conformers and spins, with the learned potential OrbMol-v2, 3 runs (2 to 8 atoms): 10 to 26 s each on 4 vCPUs (AMD EPYC, Intel Xeon).", "ωB97X-D3(BJ) relaxations and vibrations, and single points in four functionals, in PySCF, 2 runs (6 to 8 atoms): 1,642 to 3,970 s each on 16 vCPUs (AMD EPYC).", "ωB97X-D3(BJ) relaxations and vibrations, and single points in four functionals, in PySCF (2 atoms): 8 s on 4 vCPUs (AMD EPYC).", "search for a reaction's path, with the learned potential OrbMol-v2, 3 runs (8 atoms): 126 to 247 s each on 16 vCPUs (AMD EPYC).", "ωB97X-D3(BJ) single points along a path, in PySCF (8 atoms): 929 s on 8 vCPUs (AMD EPYC).", "ωB97X-D3(BJ) saddle search and vibrations, and single points in four functionals, in PySCF (8 atoms): 2,069 s on 8 vCPUs (AMD EPYC).", "ωB97X-D3(BJ) relaxation of a complex, its vibrations, and single points in four functionals, in PySCF (8 atoms): 2,294 s on 8 vCPUs (AMD EPYC).", "CCSD(T) in a triple-zeta basis, and MP2 in that and a quadruple-zeta one, in PySCF (8 atoms): 6,251 s on 32 vCPUs (AMD EPYC).", "CCSD(T) in a triple-zeta basis, and MP2 in that and a quadruple-zeta one, in PySCF, 2 runs (6 to 8 atoms): 1,455 to 2,657 s each on 16 vCPUs (AMD EPYC, Intel Xeon).", "CCSD(T) in a triple-zeta basis, and MP2 in that and a quadruple-zeta one, in PySCF (2 atoms): 4 s on 4 vCPUs (AMD EPYC)."]}